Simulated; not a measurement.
{"reaction": "Ta((CH3)3CN)(N(CH3)2)3 + Si2H6 → Ta((CH3)3CN)(N(CH3)2)2(SiH3) + SiH3N(CH3)2", "what": "Silylation in the gas: N(CH3)2 on Ta changes places with SiH3 on the Si of Si2H6.", "abbreviations": {"(CH3)3CN": "tert-butylimido, bound by N"}, "about": "One reaction of two uncharged molecules in the gas. The first is a precursor for atomic layer or chemical vapour deposition, a fragment of one or the product of its earlier exchanges, and the other a co-reactant, etchant, by-product or radical that it may meet. Such reactions run where doses overlap, and are only analogues of those on a surface. The reaction was listed by rule, so the same pair may react faster in another way, and its molecules may never have been made. Each is taken as a monomer, though some, such as BH3 and many of Al's, dimerise. Formulas show which atoms are joined, and no multiple bonds.", "method": {"program": "PySCF 2.15.1, in Gaussian basis sets with density fitting. Elements beyond Kr have scalar-relativistic core potentials, and lighter ones no relativity.", "search": "The learned potential OrbMol-v2 searched each molecule's shapes, conformers and spins. It sought the path from random guesses with the bonds half made, and by drawing the free molecules together, and followed each saddle down on both sides. Isomers of one complex are taken to interconvert freely.", "structures": "The lowest few forms of each molecule and the lowest path's saddles were relaxed in ωB97X-D3(BJ), in def2-TZVP with def2-SVP on C and H. So were that path's intermediates, and the reactants' complex and the deepest one where the potential binds them by over 34 kJ/mol, in one whole spin. That functional also gave the harmonic vibrations (by finite differences), the dipoles, the Mayer bond orders and the Hirshfeld charges, whose free atoms are spherical, spin-restricted Hartree–Fock ones.", "energies": "Single points on those structures in def2-TZVPD, with no counterpoise correction. ωB97M-V is the main method, and each molecule has the spin that is lowest in it. Open shells are unrestricted, and so is a singlet saddle, pair's complex or molecule with a partly filled d shell, where ωB97X-D3(BJ) finds that lower. Those states were tested for stability only in that functional, from which the others start. The d⁰ molecules of Cr, Ru and Os were tested too, unless a doubt says otherwise, but are taken as open shells only where all four functionals prefer that by 8 kJ/mol or more, since exact exchange favours it. Other singlet molecules are restricted and untested. r²SCAN has no exact exchange, and usually puts barriers too low. Spin–orbit coupling is left out, but for the levels of free O, OH and halogen atoms, which are from separate first-order PBE0 runs in our DFT code.", "thermal_terms": "Ideal gases at 1 bar, of rigid rotors with unscaled harmonic vibrations, each in one conformer. The entropy of modes under about 100 cm⁻¹ is damped by Grimme's formula. All the methods share these terms.", "rates": "Transition-state theory from the free reactants over each saddle, with Eckart's tunnelling. That is in series with their meeting, as hard spheres 5 Å across, and with the products' parting, by detailed balance with such a meeting (or for a single product, with its falling apart at kT/h). They're forward rates, in the limit of high pressure, with any complex in a steady state. An error of 10 kJ/mol changes one eightfold at 300 °C. The shared entropies' error can be tenfold too, and isn't in the spread."}, "known_errors": ["Against measurements on small molecules, ωB97M-V missed three of our five marks. Its reaction enthalpies are off by 7 kJ/mol on average (8%) in 27 cases with no transition metal, which passed, and by 20 (24%) in 14 with one, which missed. Its 16 rates of abstraction are off threefold on average, which passed. Its 12 other rates are off twentyfold, and their changes between like cases by 106%, which missed. The worst are its only two of transition metals: Ti(NMe2)4 with NH3 is ten million times too slow, for no known reason, and Fe(CO)4 with H2, which changes spin, 20,000 times too fast. Its 20 activation energies are off by 7 kJ/mol (42%), which missed. In that order CCSD(T), which lacks that Ti case, is off by 6%, 16%, elevenfold, eightfold and 21%. Four more cases have no calculated rate. Nearly all the rates are of silanes and germanes, and none is of Mo, W, Ru, Rh or Ir, nor of an exchange between centres, a silylation, an addition to an oxo or a transfer of O.", "In 47 random cases with a rate, most of them small, a separate search from other random starts gave one over ten times higher in 1 (2%), by 300,000 times, and over ten times lower in 2.", "DFT refines only the potential's lowest saddle for a stage, unless that fails. "], "molecules": {"Ta((CH3)3CN)(N(CH3)2)3": {"spin": "singlet", "reacting_bonds": ["Ta–N 2.00 Å, order 1.06"], "charges_e": ["Ta +0.67"], "dipole_D": 1.52, "symmetry_number": 3}, "Si2H6": {"spin": "singlet", "reacting_bonds": ["Si–Si 2.33 Å, order 0.95"], "charges_e": ["Si +0.20"], "dipole_D": 0.0, "symmetry_number": 6}, "Ta((CH3)3CN)(N(CH3)2)2(SiH3)": {"spin": "singlet", "reacting_bonds": ["Ta–Si 2.63 Å, order 0.94"], "charges_e": ["Ta +0.56"], "dipole_D": 3.64, "symmetry_number": 1}, "SiH3N(CH3)2": {"spin": "singlet", "reacting_bonds": ["Si–N 1.72 Å, order 1.11"], "charges_e": ["Si +0.34"], "dipole_D": 1.06, "symmetry_number": 1}}, "reaction_enthalpy_at_298_K_kJ_mol": {"ωB97M-V": 27.4, "PW6B95-D3(BJ)": 31.9, "PBE0-D3(BJ)": 31.4, "r²SCAN-D4": 35.2, "range": "7.8 kJ/mol, 25% of their mean size", "signs": "agree"}, "of_which_zero_point_kJ_mol": 2.7, "reaction_entropy_at_298_K_J_mol_K": 36.8, "ωB97M-V_reaction_free_energy_at_1_bar_kJ_mol": {"100 °C": 13.9, "200 °C": 10.6, "300 °C": 7.4, "400 °C": 4.3}, "paths": [{"whole_spin": "singlet", "tries": 224, "path": "The lowest found. A lower one may exist.", "stages": [{"imaginary_mode_cm-1": "215i", "enthalpy_over_the_free_reactants_at_298_K_kJ_mol": {"ωB97M-V": 51.5, "PW6B95-D3(BJ)": 37.5, "PBE0-D3(BJ)": 43.5, "r²SCAN-D4": 52.8, "range": "15.3 kJ/mol, 33% of their mean size", "signs": "agree"}, "of_which_zero_point_kJ_mol": 13.6, "entropy_at_298_K_J_mol_K": -207.4, "parting": ["Ta–N 2.26 Å, order 0.42", "Si–Si 2.54 Å, order 0.66"], "forming": ["Ta–Si 2.86 Å, order 0.41", "Si–N 1.87 Å, order 0.75"], "other_bonds_between_the_two": ["Ta–Si 2.83 Å, order 0.29", "Ta–H 2.46 Å, order 0.18"], "charge_on_the_first_reactants_atoms_e": 0.15, "structure_Å": "Ta 0.00 0.00 0.00; C -0.64 0.50 -3.90; H -1.66 0.22 -3.60; H -0.68 0.98 -4.89; H -0.04 -0.42 -3.98; C -0.02 1.45 -2.86; C -0.88 2.72 -2.72; H -0.44 3.39 -1.96; H -1.90 2.46 -2.40; H -0.93 3.26 -3.68; C 1.41 1.83 -3.28; H 2.02 0.92 -3.41; H 1.40 2.38 -4.23; H 1.88 2.46 -2.51; N 0.01 0.78 -1.58; C 2.55 -1.36 -1.36; H 1.75 -1.82 -1.96; H 3.38 -2.09 -1.26; H 2.92 -0.48 -1.91; N 2.05 -0.96 -0.05; C 3.11 -0.27 0.70; H 4.01 -0.89 0.75; H 3.36 0.68 0.21; H 2.77 -0.05 1.72; C -2.41 -1.02 1.58; H -3.05 -0.35 2.18; H -1.57 -1.33 2.22; H -2.99 -1.93 1.35; N -1.94 -0.36 0.37; C -3.05 -0.08 -0.52; H -3.56 -1.01 -0.84; H -2.69 0.44 -1.42; H -3.81 0.56 -0.03; C 1.21 2.69 0.93; H 0.60 3.57 1.20; H 2.18 2.78 1.47; H 1.42 2.73 -0.15; N 0.54 1.45 1.27; C 0.23 1.37 2.68; H -0.38 2.24 3.00; H 1.14 1.36 3.31; H -0.35 0.47 2.92; Si -0.51 -2.69 -0.82; H -1.61 -3.32 -0.05; H 0.31 -3.81 -1.39; H -1.08 -2.02 -2.03; Si 1.28 -2.34 0.95; H 2.62 -2.78 1.50; H 0.55 -3.64 1.23; H 0.63 -1.39 1.93"}], "lowest_complexes_found": [{"what": "the products' complex", "enthalpy_over_the_free_reactants_at_298_K_kJ_mol": {"ωB97M-V": -8.3, "PW6B95-D3(BJ)": -6.0, "PBE0-D3(BJ)": 1.0, "r²SCAN-D4": 9.4, "range": "17.7 kJ/mol, of values near zero", "signs": "differ"}, "entropy_at_298_K_J_mol_K": -189.2, "parting": ["Ta–N 2.40 Å, order 0.30", "Si–Si 3.62 Å, order 0.03"], "forming": ["Ta–Si 2.66 Å, order 0.96", "Si–N 1.79 Å, order 0.86"], "charge_on_the_first_reactants_atoms_e": 0.11}]}], "rates": {"°C": [100, 200, 300, 400], "log10_rate_constant_cm3_per_molecule_and_s": {"ωB97M-V": [-24.4, -22.6, -21.5, -20.6], "PW6B95-D3(BJ)": [-22.4, -21.1, -20.2, -19.5], "PBE0-D3(BJ)": [-23.3, -21.8, -20.7, -20.0], "r²SCAN-D4": [-24.6, -22.8, -21.6, -20.7], "range": [2.2, 1.7, 1.4, 1.2]}, "ωB97M-V_log10_chance_per_collision": [-14.9, -13.2, -12.0, -11.2], "ωB97M-V_limited_at_300_°C_by": "a saddle", "ωB97M-V_tunnelling_factor_at_the_highest_saddle": [1.0, 1.0, 1.0, 1.0]}, "run_times": ["search over shapes, conformers and spins, with the learned potential OrbMol-v2, 2 runs (37 to 42 atoms): 159 to 234 s each on 16 vCPUs (AMD EPYC).", "ωB97X-D3(BJ) relaxations and vibrations, and single points in four functionals, in PySCF (42 atoms): 6,239 s on 32 vCPUs (AMD EPYC).", "search over shapes, conformers and spins, with the learned potential OrbMol-v2, 2 runs (8 to 13 atoms): 16 to 20 s each on 4 vCPUs (AMD EPYC, Intel Xeon).", "ωB97X-D3(BJ) relaxations and vibrations, and single points in four functionals, in PySCF, 2 runs (8 to 13 atoms): 60 to 245 s each on 4 vCPUs (AMD EPYC).", "ωB97X-D3(BJ) relaxations and vibrations, and single points in four functionals, in PySCF (37 atoms): 5,226 s on 16 vCPUs (Intel Xeon).", "search for a reaction's path, with the learned potential OrbMol-v2 (50 atoms): 5,772 s on 16 vCPUs (AMD EPYC).", "ωB97X-D3(BJ) saddle search and vibrations, and single points in four functionals, in PySCF (50 atoms): 19,066 s on 32 vCPUs (AMD EPYC).", "ωB97X-D3(BJ) relaxation of a complex, its vibrations, and single points in four functionals, in PySCF (50 atoms): 13,072 s on 32 vCPUs (AMD EPYC).", "search for a reaction's path, with the learned potential OrbMol-v2 (50 atoms): 2,976 s on 32 vCPUs (AMD EPYC)."]}